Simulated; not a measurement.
{"material": "Pm-3m BaZrO₃(110) on P4₂/mnm PbO₂(100)", "family": "junctions of semiconductors and insulators", "design": {"substrate": "PbO2", "film": "BaZrO3", "fit": 1}, "method": "Our DFT code. r²SCAN+rVV10 with PAW at 480 eV and a dipole correction, on two stoichiometric slabs that meet at one interface, in vacuum. A metal's slab is about 12 Å thick, and another's about 18 to 22 Å, or less in the densest crystals. The learned potential PET-MAD, with D3, thins the strained film, relaxes each slab's far face, and searches the placings of a few stored endings. It moves a magnetic metal, and some other magnets, only as a whole, and those thin as a usual metal does. For up to three pairs of endings, DFT then relaxes up to 6 Å on each side of the interface, with the rest of the film rigid, and the same atoms of each slab alone. The values are those of the pair with the highest work of separation less the cost of its two cuts, which is the potential's less what the bare slabs gain in DFT. Band edges are the unstrained bulk crystals' in HSE06, plus spin–orbit shifts from r²SCAN in VASP where an element is as heavy as Cu (in a magnet, only with Se, Br, Te or I). They are lined up by the atoms' potentials in each slab's middle, and followed to the interface along any field there. Where a metal's carriers enter r²SCAN's own bands, they are read just behind the relaxed atoms. The crystals were relaxed once beforehand in VASP's r²SCAN+rVV10, and PET-MAD ranked their faces.", "check_against_measurements": {"summary": "The valence offsets were compared with published measurements on 103 pairs, whatever face was measured, and the conduction offsets on 40, many of them derived from measured gaps. They were 0.91 and 0.93 eV off (root mean square). Half of the valence offsets were within 0.38 eV, but 19 missed by over 1 eV, and the worst by 3.9 eV. Sorted afterwards, those with a face that is said to be made neutral by a partly filled plane, or with a warning of a field, did no better than predicting no change, and those with a gap of over 6 eV were about 1.2 eV off. The work and the dipole are unchecked. About a fifth of the library was added after this comparison: most of its magnets, ordered alloys and semimetals, every crystal of over 24 atoms, and those with Pr, Nd or a noble gas.", "properties": {"valence offset": {"bar": "missed, with a mean error in a change of 0.92 eV, against a bar of 0.35 and 1.76 for predicting no change", "least_change_taken_as_resolved": "0.95 eV"}, "conduction offset": {"bar": "missed, with a mean error in a change of 0.70 eV, against a bar of 0.35 and 1.42 for predicting no change", "least_change_taken_as_resolved": "0.95 eV"}}}, "no_result": "PbO₂ has no gap in HSE06 with spin–orbit coupling.", "run_times": ["r²SCAN+rVV10 potentials and edges of a bulk crystal in our DFT code, 2 runs (5 to 6 atoms): 5 to 19 s each on 16 vCPUs (AMD EPYC, Intel Xeon).", "HSE06 band edges of a bulk crystal in our DFT code, 2 runs (5 to 6 atoms): 5 to 9 s each on 16 vCPUs (AMD EPYC).", "structure search with the learned potential PET-MAD and D3 (151 atoms): 470 s on 16 vCPUs (AMD EPYC)."]}